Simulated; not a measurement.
{"formula": "Tl6TeO6", "space_group": "R-3", "property": "band gap", "method": {"name": "HSE06, without phonons or spin–orbit coupling, but for the values that name the coupling", "program": "dft", "known_error": "In our tests on 150 semiconductors to which it gave 1 to 4 eV, HSE06 missed the measured gap by 0.3 eV on average, and was up to about 1 eV too narrow in ionic ones."}, "notes": ["HSE06's band edges were sought on its k-mesh, at points where the ground state's bands lie at or near their edges, and where its own levels pointed to a narrower gap. So a place that symmetry doesn't fix is usually taken from those bands, and is only rough.", "The change that spin–orbit coupling makes to the gap is from HSE06 made self-consistent with it.", "In our tests on 16 gaps under 4 eV, HSE06 with the coupling was 0.2 eV narrower than measured on average, and it can be 1 eV narrower in an ionic crystal.", "Coordinates of k are in the reciprocal axes of the conventional cell.", "The remaining notes are on the crystal's structure and ground state.", "A crystal with this formula and space group has been made, but this one began from another, predicted structure, and needn't have the same arrangement of atoms."], "values": {"band_gap_eV": 2.53, "gap_type": "indirect", "valence_top_at": "near k = (0.18, 0.1, 0.52)", "conduction_bottom_at": "near k = (0.42, −0.02, 0.48)", "least_direct_gap_eV": 2.56, "least_direct_gap_at": "zone-boundary point k = (0.5, 0, 0.5)", "band_gap_with_spin_orbit_eV": 2.43, "least_direct_gap_with_spin_orbit_eV": 2.46}, "structure": {"cell": {"a": 9.646, "c": 9.427}, "sites": [["Tl", "18f", 0.0507, 0.2364, 0.6707], ["Te", "3a", 0, 0, 0], ["O", "18f", 0.0002, 0.1657, 0.119]], "relaxed_in": "r²SCAN", "starting_structure": "a guess, made by putting other elements into another crystal's structure, and relaxing or resizing it with learned potentials"}, "ground_state": {"method": "r²SCAN", "program": "dft", "energy_above_hull_meV_per_atom": 0, "band_gap_eV": 2.13, "band_gap_with_spin_orbit_eV": 2.04, "magnetic_order": "none"}, "notes_on_the_results": {"notes": ["At their nearest, the two edges' k-points lie 0.16 Å⁻¹ apart."]}, "run_times": {"this_property": ["HSE06 single point with band energies, 2 runs (13 atoms): 22 s (3×3×3 k-mesh, bands at 3 k-points) and 42 s (54 k-points, bands at 6 k-points) on 16 vCPUs (Intel Xeon).", "HSE06+SOC single point with band energies (13 atoms, 3×3×3 k-mesh, bands at 3 k-points): 75 s on 16 vCPUs (AMD EPYC).", "Together these used 37 vCPU-minutes."]}}